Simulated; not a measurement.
{"material": "Pnma SrNbO₃(100) on P2/c YTaO₄(001)", "family": "metals on semiconductors and insulators", "design": {"substrate": "YTaO4", "film": "SrNbO3", "fit": 1}, "method": "One abrupt interface between two stoichiometric slabs in vacuum, at 0 K, with the film strained to the substrate. Indices are on the axes of each space group's standard setting. Each crystal was relaxed beforehand in r²SCAN+rVV10 in VASP. The learned potential PET-MAD ranked its faces and endings, and with D3 chose the arrangement, and but for magnetic metals and some other magnets set the film's thinning and inner displacements and each slab's far face, which DFT holds as they are. r²SCAN+rVV10 in our DFT code (PAW, 480 eV, dipole correction) relaxed up to 6 Å on each side of the interface, and the same atoms of each slab alone, for up to three pairs of endings. The values are those of the pair with the highest work of separation less the cost of its two cuts, which is the potential's less what the bare slabs gain in DFT. Band edges are those of the unstrained bulk crystals in HSE06, plus any spin–orbit shift from r²SCAN in VASP, lined up by the atoms' potentials in each slab's middle, and followed to the interface along any field there.", "check_against_measurements": {"summary": "The barriers were compared with published measurements on 249 pairs, whatever face was measured and with a pair's two barriers related by its measured gap, and were 0.45 eV off for electrons and 0.53 for holes (root mean square), with the largest misses on wide gaps. Their differences between two substrates under one metal beat predicting none, though for electrons only narrowly without the gaps of over 5 eV, but those between two metals on one substrate didn't: they were 0.44 eV off against 0.38, though 70% of those measured at 0.2 eV or more had the right sign. The works were compared with those of 62 pairs, mostly from liquid drops on ceramics or glass and then raised by 28% (the median by which the solid metals' calculated surface energies exceed their liquids' measured surface tensions), and were 0.76 J/m² too high on average, most of all on nitrides, SiC and diamond, and their differences were worse than predicting none (1.04 against 0.54 J/m²). The dipole is unchecked. Where two metals' barriers were calculated to differ by 0.65 eV or more, the measured difference was typically a third of that, so a ranking of metals is the calculation's, and may not hold in real contacts. The 25 electron barriers that were calculated at 0.6 eV or less, with 1.5 eV or more for holes, were 0.5 eV too low on average. About a fifth of the library was added after this comparison: most of its magnets, ordered alloys and semimetals, every crystal of over 24 atoms, and those with Pr, Nd or a noble gas. Eleven electron barriers with those metals, seven of them Cr's, were then 0.77 eV off, or 0.43 without Cr on BN, which was 2.2 eV too low. Three more were stopped unfinished.", "properties": {"electron barrier": {"bar": "missed, with an error in a change of substrate of 0.63 eV, against a bar of 0.40 and 1.31 for predicting no change", "least_change_taken_as_resolved": "0.65 eV"}, "hole barrier": {"bar": "missed, with an error in a change of substrate of 0.80 eV, against a bar of 0.40 and 1.71 for predicting no change", "least_change_taken_as_resolved": "0.8 eV"}}, "failed": {"a barrier's change between two metals on one substrate": "an error of 0.44 eV, against a bar of 0.40 and 0.38 for predicting no change", "work of separation": "an error in a change of 1.04 J/m², against a bar of 0.45 and 0.54 for predicting no change"}}, "known_limit": "Against measurements of liquid metals on crystals with a gap, this method's works of separation did worse than predicting no change. They are those of ideal, clean faces, and can be many times the measured ones, above all on diamond, SiC and nitrides.", "warnings": ["SrNbO₃ is taken to have no magnetic order, and so has no spin here, whether or not r²SCAN would give it a moment.", "Nothing tests how far the two crystals would react in time, or whether this interface could be grown. Other faces, endings or oxygen contents can give very different values."], "caution": "Some of these results are doubtful; see the notes after them.", "substrate": {"formula": "YTaO4", "space_group": "P2/c", "lattice_lengths_A": [5.108, 5.432, 5.293], "face": "(001)", "cells_in_the_ending": 1, "outer_planes_before_relaxing": "O, O at 0.5 Å, YTa at 1.3 Å, O at 2.1 Å (the cut goes through a plane of O₂, and leaves it partly filled, with O)", "on_the_relaxed_bare_face": "each element's outermost atom lies at a depth of 0.0 Å for O, 1.1 Å for Ta and 1.1 Å for Y", "hse06_gap_eV": 5.63, "r2scan_rvv10_gap_without_spin_orbit_coupling_eV": 4.56, "spin_orbit_coupling_included": true, "bare_ionisation_energy_eV": 8.63, "bare_electron_affinity_eV": 3.0}, "film": {"formula": "SrNbO3", "space_group": "Pnma", "lattice_lengths_A": [5.676, 8.051, 5.684], "face": "(100)", "cells_in_the_ending": 1, "outer_planes_before_relaxing": "SrNb₂O₂, O₄ at 1.4 Å, Sr₂Nb₂O₂ at 2.9 Å (the cut goes through a plane of Sr₂Nb₂O₂, and leaves it partly filled, with SrNb₂O₂)", "on_the_relaxed_bare_face": "each element's outermost atom lies at a depth of 0.0 Å for O, 1.1 Å for Sr and 1.2 Å for Nb", "note": "The lattice lengths are the unstrained crystal's, and the bare levels the strained film's.", "bare_work_function_eV": 4.04}, "fit": "2 cells of SrNbO₃(100) on 3 of YTaO₄(001), with [001] along [010], in 83.2 Å² and 226 atoms; the film is strained by −4.4% and −4.8% in the plane and +4.5% along its normal", "values": {"electron_barrier_eV": 0.69, "hole_barrier_eV": 4.94, "work_of_separation_J_per_m2": 1.9, "shortest_distance_across_A": 2.06, "interface_dipole_eV": 0.35}, "standard_errors": {"work_of_separation_J_per_m2": 0.11, "electron_barrier_eV": 0.11, "hole_barrier_eV": 0.11, "interface_dipole_eV": 0.22}, "definitions": {"electron_barrier_eV": "The substrate's conduction edge less the Fermi level.", "hole_barrier_eV": "The Fermi level less the substrate's valence edge.", "work_of_separation_J_per_m2": "The energy to part the interface into two relaxed slabs, with the film still strained.", "shortest_distance_across_A": "The shortest distance between an atom of the substrate and one of the film.", "interface_dipole_eV": "How far joining raises the film's levels against the substrate's, from where a common vacuum level puts them.", "standard_errors": "Rough allowances for tied endings, a field in a slab, charge in r²SCAN's bands or a semimetal's gap on the k-mesh. They aren't statistical, and leave out the method's own error."}, "search": ["the learned potential PET-MAD, with D3's dispersion, relaxed 48 placings of 3 pairs of endings, and has a work of separation of 2.01 J/m² for this one", "YTaO₄ ends, before relaxing and in one cell of its face, in O, O at 0.5 Å, YTa at 1.3 Å, O at 2.1 Å (the cut goes through a plane of O₂, and leaves it partly filled, with O)", "SrNbO₃ ends, before relaxing and in one cell of its face, in SrNb₂O₂, O₄ at 1.4 Å, Sr₂Nb₂O₂ at 2.9 Å (the cut goes through a plane of Sr₂Nb₂O₂, and leaves it partly filled, with SrNb₂O₂)"], "other_endings": ["in the same DFT with SrNbO₃ ending in O₂, Sr₂Nb₂O₂ at 1.3 Å, O₄ at 2.7 Å (the cut goes through a plane of O₄, and leaves it partly filled, with O₂), which ranks 0.23 J/m² behind: electron barrier 0.48 eV, hole barrier 5.16 eV, dipole −0.08 eV and work of separation 1.67 J/m², with a bare work function of 3.39 eV for SrNbO₃ and Nb–O nearest across (its joined cell's furthest atom, of O, moved 1.59 Å; less sure, for a rearranged joined cell)", "in the same DFT with SrNbO₃ ending in Sr, O₄ at 1.4 Å, Sr₂Nb₂O₂ at 2.8 Å (the cut goes through a plane of Sr₂Nb₂O₂, and leaves it partly filled, with Sr), which ranks 1.19 J/m² behind: electron barrier 0.66 eV, hole barrier 4.97 eV, dipole −1.30 eV and work of separation 0.78 J/m², with a bare work function of 2.36 eV for SrNbO₃ and Sr–O nearest across (its joined cell's furthest atom, of Sr, moved 1.72 Å; less sure, for a rearranged joined cell)", "another pair of endings ties with the first, in this ranking or in the potential's alone, so its values could have come first"], "bonding": "shortest distance across 2.06 Å (Nb–O, the film's atom first); contacts within 1.17 times their covalent radii and 0.7 Å of both atoms' shortest: Nb–O 8.4 per nm² at 2.06–2.37 Å, O–Ta 1.2 per nm² at 2.13 Å, O–Y 4.8 per nm² at 2.31–2.43 Å, Sr–O 2.4 per nm² at 2.50–3.03 Å, Sr–Ta 1.2 per nm² at 3.47 Å", "structure": {"cell_A": [[0.0, 5.432, 0.0], [-15.325, 0.0, 0.0], [0.0, 0.0, 48.0]], "symbols": "O O Y Ta O O O O Y Ta O O O O Y Ta O O O O Y Ta O O O O Y Ta O O O O Y Ta O O O O Y Ta O O O O Y Ta O O O O Y Ta O O O O Y Ta O O O O Y Ta O O O O Y Ta O O O O Y Ta O O O O Y Ta O O O O Y Ta O O O O Y Ta O O O O Y Ta O O O O Y Ta O O O O Y Ta O O O O Y Ta O O O O Y Ta O O Sr O O O O Sr O Nb Nb O Sr O O O O Sr O Nb Nb O Sr O O O O Sr O Nb Nb O Sr O O O O Sr O Nb Nb O Sr O O O O Sr O Nb Nb O Sr O O O O Sr O Nb Nb O Sr O O O O Sr O Nb Nb O Sr O O O O Sr O Nb Nb O Sr O O O O Sr O Nb Nb O Sr O O O O Sr O Nb Nb O", "substrate_atoms": 126, "positions_from_the_learned_potential_A": [[-10.01, 2.72, 7.13], [-6.91, 0.32, 7.3], [-8.39, 4.14, 8.22], [-5.81, 1.51, 8.17], [-9.6, 0.37, 8.93], [-7.12, 2.47, 9.27], [-9.77, 2.99, 9.74], [-7.18, 5.03, 9.99], [-8.57, 1.29, 10.82], [-6.0, 3.82, 10.83], [-9.97, 5.04, 11.63], [-7.35, 3.03, 12.04], [-10.08, 2.42, 12.25], [-7.49, 0.44, 12.67], [-8.86, 4.16, 13.46], [-6.31, 1.66, 13.46], [-5.13, 0.44, 14.25], [-7.64, 2.38, 14.74], [-5.28, 3.05, 14.82], [-7.79, 4.99, 15.3], [-9.16, 1.27, 16.09], [-6.61, 3.77, 16.09], [-5.43, 4.99, 16.88], [-7.94, 3.05, 17.37], [-5.58, 2.38, 17.45], [-8.09, 0.44, 17.93], [-9.46, 4.16, 18.72], [-6.91, 1.66, 18.72], [-5.73, 0.44, 19.51], [-8.24, 2.45, 19.99], [-5.86, 2.98, 20.27], [-8.32, 5.08, 20.52], [-9.69, 1.35, 21.35], [-7.29, 3.83, 21.38], [-6.0, 4.87, 22.33], [-8.58, 3.12, 22.56], [-6.08, 2.12, 23.15], [-8.59, 0.46, 23.08], [-10.0, 4.23, 23.97], [-7.31, 1.13, 24.31], [-6.07, 5.4, 25.2], [-7.66, 2.64, 25.4], [-4.91, 2.72, 7.13], [-1.8, 0.32, 7.3], [-3.28, 4.14, 8.22], [-0.7, 1.51, 8.17], [-4.49, 0.37, 8.93], [-2.02, 2.47, 9.27], [-4.66, 2.99, 9.74], [-2.07, 5.03, 9.99], [-3.46, 1.29, 10.82], [-0.89, 3.82, 10.83], [-4.86, 5.04, 11.63], [-2.24, 3.03, 12.04], [-4.97, 2.42, 12.25], [-2.38, 0.44, 12.67], [-3.75, 4.16, 13.46], [-1.2, 1.66, 13.46], [-0.02, 0.44, 14.25], [-2.53, 2.38, 14.74], [-0.17, 3.05, 14.82], [-2.68, 4.99, 15.3], [-4.06, 1.27, 16.09], [-1.5, 3.77, 16.09], [-0.32, 4.99, 16.88], [-2.83, 3.05, 17.37], [-0.47, 2.38, 17.45], [-2.98, 0.44, 17.93], [-4.36, 4.16, 18.72], [-1.8, 1.66, 18.72], [-0.62, 0.44, 19.51], [-3.13, 2.37, 20.03], [-0.78, 3.1, 20.07], [-3.34, 4.96, 20.7], [-4.75, 1.23, 21.44], [-2.14, 3.69, 21.34], [-1.14, 5.11, 22.3], [-3.3, 2.81, 22.62], [-0.85, 2.38, 22.55], [-3.64, 0.46, 23.63], [-4.74, 3.93, 23.98], [-1.89, 1.09, 23.68], [-1.27, 5.22, 24.91], [-1.53, 2.38, 25.03], [-15.12, 2.72, 7.13], [-12.02, 0.32, 7.3], [-13.49, 4.14, 8.22], [-10.92, 1.51, 8.17], [-14.7, 0.37, 8.93], [-12.23, 2.47, 9.27], [-14.88, 2.99, 9.74], [-12.28, 5.03, 9.99], [-13.68, 1.29, 10.82], [-11.11, 3.82, 10.83], [-15.08, 5.04, 11.63], [-12.46, 3.03, 12.04], [-15.19, 2.42, 12.25], [-12.6, 0.44, 12.67], [-13.97, 4.16, 13.46], [-11.42, 1.66, 13.46], [-10.24, 0.44, 14.25], [-12.75, 2.38, 14.74], [-10.39, 3.05, 14.82], [-12.9, 4.99, 15.3], [-14.27, 1.27, 16.09], [-11.72, 3.77, 16.09], [-10.54, 4.99, 16.88], [-13.05, 3.05, 17.37], [-10.69, 2.38, 17.45], [-13.2, 0.44, 17.93], [-14.57, 4.16, 18.72], [-12.02, 1.66, 18.72], [-10.84, 0.44, 19.51], [-13.32, 2.44, 19.96], [-10.94, 3.08, 20.2], [-13.45, 5.0, 20.56], [-14.81, 1.26, 21.21], [-12.3, 3.79, 21.37], [-11.34, 5.18, 22.36], [-13.59, 2.85, 22.43], [-11.17, 2.43, 22.88], [-14.02, 0.28, 23.17], [-15.04, 3.81, 23.98], [-12.55, 1.31, 23.74], [-11.94, 0.07, 25.01], [-13.3, 2.53, 24.94], [-14.88, 3.84, 40.87], [-1.33, 5.15, 39.78], [-5.45, 5.15, 39.78], [-1.12, 2.47, 39.59], [-13.32, 2.47, 39.59], [-3.39, 1.1, 39.12], [-14.88, 4.13, 37.97], [-5.3, 3.88, 38.36], [-1.48, 3.88, 38.37], [-3.39, 3.49, 38.36], [-14.88, 1.15, 38.23], [-1.85, 5.4, 37.04], [-4.92, 5.4, 37.04], [-1.34, 2.68, 36.69], [-13.09, 2.68, 36.69], [-3.39, 3.87, 35.58], [-14.88, 0.84, 35.56], [-5.28, 1.12, 35.43], [-1.5, 1.12, 35.43], [-3.39, 1.43, 35.2], [-14.88, 3.78, 35.28], [-1.68, 5.07, 34.07], [-5.09, 5.07, 34.07], [-1.28, 2.36, 33.85], [-13.16, 2.35, 33.85], [-3.39, 1.07, 32.61], [-14.88, 4.12, 32.54], [-5.3, 3.83, 32.47], [-1.47, 3.83, 32.47], [-3.39, 3.55, 32.4], [-14.88, 1.16, 32.34], [-1.62, 5.28, 31.03], [-5.08, 5.26, 31.08], [-1.26, 2.57, 30.88], [-13.2, 2.58, 30.88], [-3.38, 3.87, 29.61], [-14.88, 0.93, 29.36], [-5.34, 1.11, 29.48], [-1.48, 1.15, 29.43], [-3.43, 1.34, 29.44], [-14.87, 3.8, 29.21], [-1.76, 5.18, 27.97], [-5.25, 5.05, 28.16], [-1.56, 2.55, 27.95], [-12.86, 2.51, 27.92], [-3.73, 1.06, 26.65], [-14.78, 4.03, 26.42], [-6.13, 3.83, 26.73], [-1.57, 3.86, 26.51], [-3.46, 3.91, 25.97], [-7.22, 3.84, 40.87], [-8.99, 5.15, 39.78], [-13.11, 5.15, 39.78], [-8.78, 2.47, 39.59], [-5.66, 2.47, 39.59], [-11.05, 1.1, 39.12], [-7.22, 4.13, 37.97], [-12.96, 3.88, 38.36], [-9.14, 3.88, 38.37], [-11.05, 3.49, 38.36], [-7.22, 1.15, 38.23], [-9.51, 5.4, 37.04], [-12.59, 5.4, 37.04], [-9.01, 2.68, 36.69], [-5.43, 2.68, 36.69], [-11.05, 3.87, 35.58], [-7.22, 0.84, 35.56], [-12.94, 1.12, 35.43], [-9.16, 1.12, 35.43], [-11.05, 1.43, 35.2], [-7.22, 3.78, 35.28], [-9.34, 5.07, 34.07], [-12.76, 5.07, 34.07], [-8.94, 2.36, 33.85], [-5.5, 2.35, 33.85], [-11.05, 1.07, 32.61], [-7.22, 4.12, 32.54], [-12.96, 3.83, 32.47], [-9.13, 3.83, 32.47], [-11.05, 3.55, 32.4], [-7.22, 1.16, 32.34], [-9.35, 5.3, 31.16], [-12.84, 5.29, 31.05], [-8.95, 2.56, 30.98], [-5.46, 2.54, 30.94], [-11.08, 3.87, 29.69], [-7.22, 0.81, 29.85], [-12.95, 1.14, 29.44], [-9.11, 1.14, 29.59], [-11.02, 1.37, 29.6], [-7.19, 3.81, 29.67], [-9.28, 5.04, 28.36], [-12.59, 5.15, 28.0], [-8.89, 2.41, 28.17], [-5.64, 2.37, 28.02], [-10.68, 1.12, 26.85], [-8.8, 0.02, 25.5], [-12.75, 3.84, 26.52], [-8.55, 3.91, 26.84], [-10.87, 3.38, 25.97]], "relaxed_positions_A": [[-10.01, 2.72, 7.13], [-6.91, 0.32, 7.3], [-8.39, 4.14, 8.22], [-5.81, 1.51, 8.17], [-9.6, 0.37, 8.93], [-7.12, 2.47, 9.27], [-9.77, 2.99, 9.74], [-7.18, 5.03, 9.99], [-8.57, 1.29, 10.82], [-6.0, 3.82, 10.83], [-9.97, 5.04, 11.63], [-7.35, 3.03, 12.04], [-10.08, 2.42, 12.25], [-7.49, 0.44, 12.67], [-8.86, 4.16, 13.46], [-6.31, 1.66, 13.46], [-5.13, 0.44, 14.25], [-7.64, 2.38, 14.74], [-5.28, 3.05, 14.82], [-7.79, 4.99, 15.3], [-9.16, 1.27, 16.09], [-6.61, 3.77, 16.09], [-5.43, 4.99, 16.88], [-7.94, 3.05, 17.37], [-5.58, 2.38, 17.45], [-8.09, 0.44, 17.93], [-9.46, 4.16, 18.72], [-6.91, 1.66, 18.72], [-5.73, 0.44, 19.51], [-8.27, 2.43, 19.95], [-5.89, 2.99, 20.18], [-8.32, 5.06, 20.49], [-9.71, 1.35, 21.36], [-7.29, 3.81, 21.39], [-5.99, 4.86, 22.27], [-8.64, 3.13, 22.51], [-6.18, 2.16, 23.05], [-8.58, 0.46, 23.03], [-10.03, 4.26, 23.96], [-7.41, 1.21, 24.33], [-6.14, 5.44, 25.12], [-7.85, 2.78, 25.32], [-4.91, 2.72, 7.13], [-1.8, 0.32, 7.3], [-3.28, 4.14, 8.22], [-0.7, 1.51, 8.17], [-4.49, 0.37, 8.93], [-2.02, 2.47, 9.27], [-4.66, 2.99, 9.74], [-2.07, 5.03, 9.99], [-3.46, 1.29, 10.82], [-0.89, 3.82, 10.83], [-4.86, 5.04, 11.63], [-2.24, 3.03, 12.04], [-4.97, 2.42, 12.25], [-2.38, 0.44, 12.67], [-3.75, 4.16, 13.46], [-1.2, 1.66, 13.46], [-0.02, 0.44, 14.25], [-2.53, 2.38, 14.74], [-0.17, 3.05, 14.82], [-2.68, 4.99, 15.3], [-4.06, 1.27, 16.09], [-1.5, 3.77, 16.09], [-0.32, 4.99, 16.88], [-2.83, 3.05, 17.37], [-0.47, 2.38, 17.45], [-2.98, 0.44, 17.93], [-4.36, 4.16, 18.72], [-1.8, 1.66, 18.72], [-0.62, 0.44, 19.51], [-3.15, 2.35, 19.99], [-0.79, 3.11, 20.01], [-3.36, 4.95, 20.66], [-4.75, 1.23, 21.46], [-2.14, 3.69, 21.33], [-1.2, 5.09, 22.29], [-3.35, 2.84, 22.58], [-0.9, 2.37, 22.5], [-3.71, 0.49, 23.62], [-4.76, 3.93, 23.96], [-1.93, 1.09, 23.66], [-1.33, 5.26, 24.93], [-1.56, 2.43, 24.98], [-15.12, 2.72, 7.13], [-12.02, 0.32, 7.3], [-13.49, 4.14, 8.22], [-10.92, 1.51, 8.17], [-14.7, 0.37, 8.93], [-12.23, 2.47, 9.27], [-14.88, 2.99, 9.74], [-12.28, 5.03, 9.99], [-13.68, 1.29, 10.82], [-11.11, 3.82, 10.83], [-15.08, 5.04, 11.63], [-12.46, 3.03, 12.04], [-15.19, 2.42, 12.25], [-12.6, 0.44, 12.67], [-13.97, 4.16, 13.46], [-11.42, 1.66, 13.46], [-10.24, 0.44, 14.25], [-12.75, 2.38, 14.74], [-10.39, 3.05, 14.82], [-12.9, 4.99, 15.3], [-14.27, 1.27, 16.09], [-11.72, 3.77, 16.09], [-10.54, 4.99, 16.88], [-13.05, 3.05, 17.37], [-10.69, 2.38, 17.45], [-13.2, 0.44, 17.93], [-14.57, 4.16, 18.72], [-12.02, 1.66, 18.72], [-10.84, 0.44, 19.51], [-13.35, 2.43, 19.92], [-10.96, 3.08, 20.13], [-13.47, 4.98, 20.55], [-14.8, 1.25, 21.23], [-12.3, 3.76, 21.37], [-11.39, 5.21, 22.32], [-13.64, 2.89, 22.44], [-11.18, 2.47, 22.85], [-14.15, 0.33, 23.22], [-15.08, 3.82, 24.01], [-12.59, 1.3, 23.67], [-12.0, -0.01, 24.94], [-13.21, 2.53, 24.95], [-14.96, 3.87, 40.8], [-1.41, 5.17, 39.71], [-5.53, 5.17, 39.71], [-1.2, 2.49, 39.52], [-13.4, 2.5, 39.52], [-3.47, 1.13, 39.05], [-14.96, 4.16, 37.9], [-5.38, 3.91, 38.29], [-1.56, 3.91, 38.3], [-3.47, 3.52, 38.29], [-14.96, 1.18, 38.16], [-1.93, 5.43, 36.97], [-5.0, 5.43, 36.97], [-1.42, 2.7, 36.62], [-13.17, 2.71, 36.62], [-3.47, 3.9, 35.51], [-14.96, 0.86, 35.49], [-5.36, 1.15, 35.36], [-1.58, 1.15, 35.36], [-3.47, 1.46, 35.14], [-14.96, 3.81, 35.21], [-1.76, 5.1, 34.0], [-5.17, 5.1, 34.0], [-1.36, 2.38, 33.78], [-13.24, 2.38, 33.78], [-3.46, 1.1, 32.54], [-14.96, 4.14, 32.47], [-5.38, 3.86, 32.41], [-1.55, 3.86, 32.41], [-3.47, 3.57, 32.33], [-14.96, 1.19, 32.27], [-1.7, 5.32, 30.98], [-5.16, 5.28, 31.01], [-1.34, 2.6, 30.82], [-13.29, 2.61, 30.82], [-3.46, 3.9, 29.52], [-14.95, 0.99, 29.27], [-5.43, 1.14, 29.41], [-1.56, 1.17, 29.38], [-3.52, 1.36, 29.42], [-14.92, 3.83, 29.06], [-1.82, 5.19, 27.95], [-5.29, 5.08, 28.06], [-1.66, 2.55, 27.92], [-12.88, 2.57, 27.89], [-3.78, 1.09, 26.59], [-14.87, 4.0, 26.43], [-6.23, 3.88, 26.65], [-1.63, 3.87, 26.46], [-3.54, 3.92, 25.95], [-7.3, 3.87, 40.8], [-9.07, 5.17, 39.71], [-13.19, 5.17, 39.71], [-8.86, 2.49, 39.52], [-5.74, 2.5, 39.52], [-11.13, 1.13, 39.05], [-7.3, 4.16, 37.9], [-13.04, 3.91, 38.29], [-9.22, 3.91, 38.3], [-11.13, 3.52, 38.29], [-7.3, 1.18, 38.16], [-9.59, 5.43, 36.97], [-12.67, 5.43, 36.97], [-9.09, 2.7, 36.62], [-5.51, 2.71, 36.62], [-11.13, 3.9, 35.51], [-7.3, 0.86, 35.49], [-13.02, 1.15, 35.36], [-9.24, 1.15, 35.36], [-11.13, 1.46, 35.14], [-7.3, 3.81, 35.21], [-9.42, 5.1, 34.0], [-12.84, 5.1, 34.0], [-9.02, 2.38, 33.78], [-5.58, 2.38, 33.78], [-11.13, 1.1, 32.54], [-7.3, 4.14, 32.47], [-13.04, 3.86, 32.41], [-9.21, 3.86, 32.41], [-11.13, 3.57, 32.33], [-7.3, 1.19, 32.27], [-9.43, 5.33, 31.1], [-12.93, 5.32, 30.98], [-8.98, 2.61, 30.91], [-5.55, 2.56, 30.87], [-11.16, 3.91, 29.61], [-7.3, 0.77, 29.83], [-13.03, 1.19, 29.37], [-9.18, 1.19, 29.54], [-11.09, 1.41, 29.64], [-7.26, 3.83, 29.61], [-9.41, 5.11, 28.28], [-12.65, 5.21, 27.95], [-8.98, 2.46, 28.11], [-5.75, 2.4, 27.95], [-10.81, 1.19, 26.78], [-8.87, 0.16, 25.46], [-12.79, 3.91, 26.42], [-8.68, 4.0, 26.82], [-10.79, 3.46, 25.99]], "largest_force_eV_per_A": 0.08}, "notes_on_the_results": {"warnings": ["YTaO₄'s bare levels, and so the dipole, are those of its partly filled plane, and may be far from a real surface's. So may the line-up, where the crystals hardly bond.", "The joined cell has rearranged, moving an atom of O in YTaO₄ by 2.2 Å and an atom of O in SrNbO₃ by 2.4 Å, and another search could end elsewhere.", "The crystals have begun to react or mix, and the values include that. These atoms have lost at least half of their shortest bonds to their own crystal, and are bonded to the other: 1 Nb of SrNbO₃ (from O to O) and 1 O of SrNbO₃ (from Nb to Ta).", "Alone, the slab of SrNbO₃ has rearranged, moving an atom of O by 2.0 Å. Its bare levels are that slab's, and the work is measured against it.", "Relaxation hadn't settled in the joined cell (0.08 eV/Å)."]}, "run_times": ["structure search with the learned potential PET-MAD and D3 (226 atoms): 1,260 s on 16 vCPUs (AMD EPYC).", "r²SCAN+rVV10 potentials and edges of a bulk crystal in our DFT code (12 atoms): 4 s on 16 vCPUs (AMD EPYC).", "HSE06 band edges of a bulk crystal in our DFT code (12 atoms): 12 s on 16 vCPUs (AMD EPYC).", "r²SCAN+rVV10 relaxation of a slab in our DFT code, 5 runs (100 to 226 atoms): 1,284 to 12,348 s each on 16 vCPUs (Intel Xeon).", "r²SCAN+rVV10 single point of a slab in our DFT code (226 atoms): 1,281 s on 60 vCPUs (Intel Xeon).", "r²SCAN+rVV10 relaxation of a slab in our DFT code, 5 runs (100 to 226 atoms): 232 to 4,143 s each on 16 vCPUs (Intel Xeon).", "r²SCAN+rVV10 single point of a slab in our DFT code, 3 runs (100 to 226 atoms): 116 to 599 s each on 16 vCPUs (Intel Xeon).", "r²SCAN+rVV10 single point of a slab in our DFT code, 2 runs (100 atoms): 372 to 628 s each on 16 vCPUs (Intel Xeon).", "r²SCAN+rVV10 single point of a slab in our DFT code (226 atoms): 236 s on 60 vCPUs (AMD EPYC)."]}